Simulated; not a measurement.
{"material": "Fm-3m CaS(100) on I-42m Cu₂CdGeSe₄(001)", "family": "junctions of semiconductors and insulators", "design": {"substrate": "Cu2CdGeSe4", "film": "CaS", "fit": 1}, "method": "One abrupt interface between two stoichiometric slabs in vacuum, at 0 K, with the film strained to the substrate. Indices are on the axes of each space group's standard setting. Each crystal was relaxed beforehand in r²SCAN+rVV10 in VASP. The learned potential PET-MAD ranked its faces and endings, and with D3 chose the arrangement, and but for magnetic metals and some other magnets set the film's thinning and inner displacements and each slab's far face, which DFT holds as they are. r²SCAN+rVV10 in our DFT code (PAW, 480 eV, dipole correction) relaxed up to 6 Å on each side of the interface, and the same atoms of each slab alone, for up to three pairs of endings. The values are those of the pair with the highest work of separation less the cost of its two cuts, which is the potential's less what the bare slabs gain in DFT. Band edges are those of the unstrained bulk crystals in HSE06, plus any spin–orbit shift from r²SCAN in VASP, lined up by the atoms' potentials in each slab's middle, and followed to the interface along any field there.", "check_against_measurements": {"summary": "The valence offsets were compared with published measurements on 103 pairs, whatever face was measured, and the conduction offsets on 40, many of them derived from measured gaps. They were 0.91 and 0.93 eV off (root mean square). Half of the valence offsets were within 0.38 eV, but 19 missed by over 1 eV, and the worst by 3.9 eV. Sorted afterwards, those with a face that is said to be made neutral by a partly filled plane, or with a warning of a field, did no better than predicting no change, and those with a gap of over 6 eV were about 1.2 eV off. The work and the dipole are unchecked. About a fifth of the library was added after this comparison: most of its magnets, ordered alloys and semimetals, every crystal of over 24 atoms, and those with Pr, Nd or a noble gas.", "properties": {"valence offset": {"bar": "missed, with a mean error in a change of 0.92 eV, against a bar of 0.35 and 1.76 for predicting no change", "least_change_taken_as_resolved": "0.95 eV"}, "conduction offset": {"bar": "missed, with a mean error in a change of 0.70 eV, against a bar of 0.35 and 1.42 for predicting no change", "least_change_taken_as_resolved": "0.95 eV"}}}, "warnings": ["Nothing tests how far the two crystals would react in time, or whether this interface could be grown. Other faces, endings or oxygen contents can give very different values."], "caution": "Some of these results are doubtful; see the notes after them.", "substrate": {"formula": "Cu2CdGeSe4", "space_group": "I-42m", "lattice_lengths_A": [5.754, 5.754, 11.037], "face": "(001)", "cells_in_the_ending": 1, "outer_planes_before_relaxing": "Cu, Se₂ at 1.3 Å, CdGe at 2.8 Å (the cut goes through a plane of Cu₂, and leaves it partly filled, with Cu)", "on_the_relaxed_bare_face": "each element's outermost atom lies at a depth of 0.0 Å for Cu, 0.1 Å for Se, 1.5 Å for Cd and 1.6 Å for Ge", "hse06_gap_eV": 0.83, "r2scan_rvv10_gap_without_spin_orbit_coupling_eV": 0.17, "spin_orbit_coupling_included": true, "bare_ionisation_energy_eV": 5.3, "bare_electron_affinity_eV": 4.47}, "film": {"formula": "CaS", "space_group": "Fm-3m", "lattice_lengths_A": [5.684, 5.684, 5.684], "face": "(100)", "cells_in_the_ending": 1, "outer_planes_before_relaxing": "CaS, CaS at 2.8 Å", "on_the_relaxed_bare_face": "each element's outermost atom lies at a depth of 0.0 Å for S and 0.1 Å for Ca", "note": "The lattice lengths are the unstrained crystal's, and the bare levels the strained film's.", "hse06_gap_eV": 3.4, "r2scan_rvv10_gap_without_spin_orbit_coupling_eV": 2.75, "spin_orbit_coupling_included": false, "bare_ionisation_energy_eV": 5.51, "bare_electron_affinity_eV": 2.11}, "fit": "2 cells of CaS(100) on 1 of Cu₂CdGeSe₄(001), with [010] along [100], in 33.1 Å² and 60 atoms; the film is strained by +1.2% and +1.2% in the plane and −0.2% along its normal", "values": {"valence_offset_eV": -1.04, "conduction_offset_eV": 1.52, "work_of_separation_J_per_m2": 0.68, "shortest_distance_across_A": 2.27, "interface_dipole_eV": -0.84, "alignment": "straddling (type I), with the lower conduction edge in Cu₂CdGeSe₄ and the higher valence edge in Cu₂CdGeSe₄"}, "standard_errors": {}, "definitions": {"valence_offset_eV": "The film's valence edge less the substrate's.", "conduction_offset_eV": "The film's conduction edge less the substrate's.", "work_of_separation_J_per_m2": "The energy to part the interface into two relaxed slabs, with the film still strained.", "shortest_distance_across_A": "The shortest distance between an atom of the substrate and one of the film.", "interface_dipole_eV": "How far joining raises the film's levels against the substrate's, from where a common vacuum level puts them."}, "search": ["the learned potential PET-MAD, with D3's dispersion, relaxed 32 placings, and has a work of separation of 0.71 J/m² for this one", "Cu₂CdGeSe₄ ends, before relaxing and in one cell of its face, in Cu, Se₂ at 1.3 Å, CdGe at 2.8 Å (the cut goes through a plane of Cu₂, and leaves it partly filled, with Cu)", "CaS ends, before relaxing and in one cell of its face, in CaS, CaS at 2.8 Å"], "other_endings": [], "bonding": "shortest distance across 2.27 Å (S–Cu, the film's atom first); contacts within 1.17 times their covalent radii and 0.7 Å of both atoms' shortest: S–Cu 3.0 per nm² at 2.27 Å, Ca–Se 6.0 per nm² at 3.03–3.08 Å", "structure": {"cell_A": [[5.754, 0.0, 0.0], [0.0, 5.754, 0.0], [0.0, 0.0, 53.76]], "symbols": "Cu Se Se Cd Ge Se Se Cu Cu Se Se Cd Ge Se Se Cu Cu Se Se Cd Ge Se Se Cu Cu Se Se Cd Ge Se Se Cu Ca S Ca S Ca S Ca S Ca S Ca S Ca S Ca S Ca S Ca S Ca S Ca S Ca S Ca S", "substrate_atoms": 32, "positions_from_the_learned_potential_A": [[2.88, 0.01, 7.11], [1.17, 4.33, 7.17], [4.6, 1.44, 7.17], [2.87, 2.88, 8.62], [5.75, 5.75, 8.7], [4.41, 4.42, 10.18], [1.34, 1.33, 10.18], [5.75, 2.88, 11.43], [2.88, 5.75, 11.43], [4.2, 1.55, 12.7], [1.55, 4.2, 12.7], [0.0, 0.0, 14.19], [2.88, 2.88, 14.19], [1.55, 1.55, 15.69], [4.2, 4.2, 15.69], [2.88, 0.0, 16.95], [0.0, 2.88, 16.95], [1.33, 4.43, 18.22], [4.43, 1.33, 18.22], [2.88, 2.88, 19.71], [0.0, 0.0, 19.71], [4.43, 4.43, 21.21], [1.33, 1.33, 21.21], [0.01, 2.88, 22.46], [2.87, 5.74, 22.47], [4.2, 1.56, 23.71], [1.56, 4.19, 23.74], [0.0, 0.01, 25.18], [2.91, 2.87, 25.23], [1.56, 1.53, 26.66], [4.09, 4.34, 26.69], [0.29, 3.32, 27.56], [1.08, 1.15, 46.56], [1.07, 4.03, 46.65], [1.08, 4.03, 43.82], [1.07, 1.15, 43.78], [1.07, 1.15, 40.97], [1.07, 4.02, 40.97], [1.07, 4.02, 38.13], [1.07, 1.15, 38.13], [1.07, 1.15, 35.3], [1.07, 4.02, 35.3], [1.05, 4.02, 32.46], [1.09, 1.14, 32.48], [1.13, 1.14, 29.67], [1.04, 4.03, 29.59], [3.95, 4.02, 46.56], [3.95, 1.15, 46.65], [3.95, 1.15, 43.82], [3.95, 4.03, 43.78], [3.95, 4.02, 40.97], [3.95, 1.15, 40.97], [3.95, 1.15, 38.13], [3.95, 4.02, 38.13], [3.95, 4.02, 35.3], [3.95, 1.15, 35.3], [3.97, 1.15, 32.45], [3.93, 4.03, 32.49], [3.91, 4.04, 29.68], [4.01, 1.17, 29.69]], "relaxed_positions_A": [[2.88, 0.01, 7.11], [1.17, 4.33, 7.17], [4.6, 1.44, 7.17], [2.87, 2.88, 8.62], [5.75, 5.75, 8.7], [4.41, 4.42, 10.18], [1.34, 1.33, 10.18], [5.75, 2.88, 11.43], [2.88, 5.75, 11.43], [4.2, 1.55, 12.7], [1.55, 4.2, 12.7], [0.0, 0.0, 14.19], [2.88, 2.88, 14.19], [1.55, 1.55, 15.69], [4.2, 4.2, 15.69], [2.88, 0.0, 16.95], [0.0, 2.88, 16.95], [1.33, 4.43, 18.22], [4.43, 1.33, 18.22], [2.88, 2.88, 19.71], [0.0, 0.0, 19.71], [4.43, 4.43, 21.21], [1.33, 1.33, 21.21], [0.0, 2.88, 22.46], [2.87, 5.74, 22.47], [4.2, 1.56, 23.7], [1.56, 4.19, 23.72], [-0.0, 0.01, 25.18], [2.9, 2.87, 25.23], [1.55, 1.54, 26.66], [4.1, 4.33, 26.7], [0.3, 3.35, 27.56], [1.08, 1.14, 46.57], [1.08, 4.02, 46.65], [1.08, 4.02, 43.82], [1.07, 1.14, 43.79], [1.07, 1.14, 40.98], [1.07, 4.02, 40.98], [1.07, 4.02, 38.14], [1.07, 1.14, 38.14], [1.07, 1.14, 35.3], [1.07, 4.02, 35.3], [1.05, 4.01, 32.49], [1.09, 1.14, 32.48], [1.13, 1.13, 29.68], [1.04, 4.03, 29.59], [3.95, 4.02, 46.57], [3.95, 1.14, 46.65], [3.95, 1.14, 43.82], [3.95, 4.02, 43.79], [3.95, 4.02, 40.98], [3.95, 1.14, 40.98], [3.95, 1.14, 38.14], [3.95, 4.02, 38.14], [3.95, 4.02, 35.3], [3.95, 1.14, 35.3], [3.96, 1.15, 32.47], [3.93, 4.02, 32.49], [3.91, 4.04, 29.7], [4.01, 1.16, 29.69]], "largest_force_eV_per_A": 0.018}, "notes_on_the_results": {"known_limit": "Our DFT code often warns that a k-mesh, which is shifted off Γ, lacks the crystal's symmetry. For 107 bulk crystals with that warning, the HSE06 gaps were within 0.1 eV of VASP's. Its effect on the slabs is untested. ", "warnings": ["Cu₂CdGeSe₄'s bare levels, and so the dipole, are those of its partly filled plane, and may be far from a real surface's. So may the line-up, where the crystals hardly bond."]}, "run_times": ["structure search with the learned potential PET-MAD and D3 (60 atoms): 121 s on 16 vCPUs (AMD EPYC).", "r²SCAN+rVV10 potentials and edges of a bulk crystal in our DFT code, 2 runs (2 to 8 atoms): 4 to 15 s each on 16 vCPUs (AMD EPYC).", "HSE06 band edges of a bulk crystal in our DFT code, 2 runs (2 to 8 atoms): 10 to 19 s each on 16 vCPUs (AMD EPYC, Intel Xeon).", "r²SCAN+rVV10 relaxation of a slab in our DFT code, 3 runs (28 to 60 atoms): 35 to 175 s each on 16 vCPUs (AMD EPYC).", "r²SCAN+rVV10 single point of a slab in our DFT code, 3 runs (28 to 60 atoms): 12 to 89 s each on 16 vCPUs (AMD EPYC, Intel Xeon)."]}